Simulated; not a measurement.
{"material": "amorphous Sb₂₄Ge₁₆Se₆₀", "family": "chalcogenide glasses", "design": {"Ge": 16, "As": 0, "Sb": 24, "Si": 0, "Ga": 0, "chalcogens": {"Se": 100}}, "nominal_atomic_percent": {"Sb": 24, "Ge": 16, "Se": 60.0}, "method": "One small cell of this glass, which a learned potential quenched from the melt. r²SCAN-D3 in the DFT code relaxed the atoms without spin, in a cell whose volume the potential had set, and HSE06 was run on the result. A gap lies between a cell's highest filled and lowest empty levels at Γ. The gap without tail states leaves about four orbitals per hundred atoms out of each band. The formation energy is from the elements' crystals, with no correction. The quench is many orders of magnitude faster than any real melt's, and the glass has no hydrogen or pores, so a deposited film may be denser or lighter. This composition may crystallise or unmix when it is really melted. In tests r²SCAN-D3 lowered the potential's resting cells by 20 to 75 meV/atom, so the potential's structures are approximate.", "check_against_measurements": "None of these values has been checked against measurements.", "atoms_in_the_cell": {"Ge": 13, "Sb": 18, "Se": 47}, "shows_crystalline_order": false, "formation_energy_ev_per_atom": -0.201, "r2scan_gap_ev": 1.19, "r2scan_gap_without_tail_states_ev": 1.659, "hse06_gap_ev": 1.591, "hse06_gap_without_tail_states_ev": 2.109, "relaxation": {"converged": true, "steps": 24, "energy_change_ev": -1.62, "largest_force_left_ev_per_angstrom": 0.027}, "structure_from_the_learned_potential": {"cubic_cell_side_angstrom": 13.393, "positions_angstrom": {"Ge": [[10.255, 5.496, 8.619], [3.085, 4.292, 1.513], [10.672, 9.598, 11.796], [4.017, 11.106, 0.177], [4.405, 2.095, 11.299], [7.57, 4.752, 7.129], [5.855, 10.846, 6.326], [0.642, 10.855, 12.363], [9.673, 8.871, 1.316], [13.277, 12.676, 6.639], [2.265, 10.108, 5.728], [10.546, 6.098, 5.293], [6.237, 3.775, 13.249]], "Sb": [[0.127, 2.114, 8.472], [2.288, 5.841, 11.251], [1.349, 1.092, 0.085], [4.375, 4.443, 5.228], [11.492, 1.251, 1.484], [7.953, 8.303, 7.633], [12.353, 10.628, 3.737], [7.613, 1.656, 9.746], [6.326, 8.601, 13.144], [11.891, 4.956, 10.716], [3.941, 8.307, 8.277], [8.349, 1.566, 4.276], [10.2, 12.584, 9.871], [0.06, 4.732, 3.395], [1.356, 2.372, 4.631], [1.025, 8.902, 0.864], [9.156, 4.767, 2.166], [6.149, 11.912, 3.044]], "Se": [[2.289, 3.855, 6.628], [6.286, 11.165, 12.85], [8.131, 10.272, 5.936], [12.902, 5.631, 5.745], [0.526, 5.728, 9.297], [1.637, 9.433, 7.901], [3.465, 8.128, 10.832], [10.292, 10.956, 0.355], [8.609, 0.012, 7.99], [5.469, 4.228, 11.008], [0.187, 0.328, 2.733], [1.944, 12.445, 5.425], [9.807, 3.916, 6.728], [0.904, 8.945, 4.172], [4.446, 9.395, 4.998], [5.229, 10.578, 8.592], [5.296, 0.458, 9.847], [7.179, 3.718, 3.466], [5.669, 13.03, 5.372], [2.769, 11.668, 11.602], [11.034, 8.396, 3.199], [8.755, 0.333, 11.697], [11.729, 10.936, 6.26], [5.143, 1.662, 0.122], [7.968, 5.548, 9.371], [9.055, 10.229, 10.172], [2.35, 5.98, 3.196], [12.262, 1.433, 6.18], [7.832, 0.287, 2.078], [5.301, 5.447, 1.231], [2.063, 2.295, 11.105], [3.766, 12.509, 2.078], [0.622, 6.585, 13.157], [3.819, 2.544, 3.438], [10.553, 7.624, 7.43], [10.648, 2.889, 3.466], [7.12, 6.63, 5.752], [10.107, 7.5, 12.785], [8.619, 3.552, 13.322], [3.761, 8.842, 0.949], [13.016, 3.064, 0.399], [12.842, 12.957, 12.497], [12.802, 9.655, 10.682], [5.966, 3.053, 6.934], [0.451, 12.94, 8.915], [11.446, 2.468, 9.987], [7.441, 8.581, 2.091]]}}, "structure_relaxed_by_dft": {"cubic_cell_side_angstrom": 13.393, "positions_angstrom": {"Ge": [[10.373, 5.672, 8.769], [3.217, 4.059, 1.592], [10.637, 9.737, 11.649], [4.104, 11.047, 0.171], [4.478, 2.147, 11.168], [7.613, 4.808, 7.268], [5.645, 10.588, 6.238], [0.439, 11.253, 12.548], [9.644, 8.723, 1.087], [13.226, 12.671, 6.745], [1.879, 9.848, 5.728], [10.816, 5.841, 5.43], [6.213, 3.873, 13.167]], "Sb": [[0.316, 2.324, 8.439], [2.044, 6.467, 12.134], [1.43, 1.394, 13.29], [4.425, 4.311, 5.147], [11.473, 1.157, 0.859], [8.138, 8.339, 7.561], [12.296, 10.261, 3.322], [7.725, 1.56, 9.732], [6.234, 8.432, 13.018], [11.843, 4.844, 10.994], [3.691, 8.158, 8.368], [8.472, 1.475, 4.303], [10.392, 12.526, 9.366], [0.19, 4.557, 3.702], [1.493, 2.009, 4.532], [0.944, 9.783, 1.348], [9.202, 4.714, 2.263], [6.09, 11.781, 3.049]], "Se": [[2.616, 3.221, 6.597], [6.323, 11.061, 12.76], [7.887, 10.109, 5.619], [13.106, 5.249, 6.163], [0.546, 5.996, 10.012], [1.498, 9.451, 8.021], [3.421, 8.373, 10.971], [10.157, 10.924, 0.3], [8.538, 0.015, 7.812], [5.484, 4.305, 10.94], [13.276, 0.158, 2.334], [1.506, 12.096, 5.083], [9.886, 3.979, 7.027], [0.402, 8.465, 4.501], [4.092, 9.125, 5.072], [5.34, 10.216, 8.568], [5.285, 0.498, 9.741], [7.364, 3.799, 3.809], [5.414, 12.801, 5.379], [2.683, 11.88, 11.821], [10.964, 8.036, 2.902], [9.013, 0.247, 11.501], [11.465, 11.222, 6.838], [5.219, 1.715, 0.015], [8.056, 5.741, 9.459], [9.135, 10.274, 9.928], [2.459, 5.759, 3.312], [12.502, 1.515, 6.165], [7.759, 0.228, 2.168], [5.309, 5.433, 1.274], [2.172, 2.645, 11.047], [3.793, 12.475, 2.032], [0.142, 7.628, 0.194], [4.088, 2.416, 3.364], [10.761, 7.645, 7.298], [10.615, 2.664, 3.216], [7.215, 6.633, 5.83], [9.92, 7.586, 12.38], [8.592, 3.822, 13.254], [3.96, 8.754, 0.888], [12.997, 3.292, 0.327], [12.88, 0.052, 12.059], [12.774, 10.076, 10.714], [6.062, 3.104, 7.084], [0.95, 13.216, 8.771], [11.582, 2.49, 9.987], [7.515, 8.285, 1.913]]}}, "run_times": ["a learned potential's quench at 0.5 K/ps in LAMMPS, 4 melts to a run, 4 runs (400 atoms): 6,350 to 7,367 s each on 4 vCPUs (AMD EPYC).", "a learned potential's quench of 6 small cells in LAMMPS (82 atoms): 264 s on 4 vCPUs (AMD EPYC).", "r²SCAN-D3 relaxation, 6 runs (78 to 83 atoms): 270 to 661 s each on 16 vCPUs (AMD EPYC).", "r²SCAN-D3 single point, 6 runs (78 to 83 atoms): 14 to 33 s each on 16 vCPUs (AMD EPYC, Intel Xeon).", "HSE06 single point, 6 runs (78 to 83 atoms): 27 to 56 s each on 16 vCPUs (AMD EPYC, Intel Xeon)."]}